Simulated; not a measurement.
{"material": "Pm-3m FeNi₃(110) on Fm-3m ZrO₂(110)", "family": "metals on semiconductors and insulators", "design": {"substrate": "ZrO2 Fm-3m", "film": "FeNi3", "fit": 1}, "method": "One abrupt interface between two stoichiometric slabs in vacuum, at 0 K, with the film strained to the substrate. Indices are on the axes of each space group's standard setting. Each crystal was relaxed beforehand in r²SCAN+rVV10 in VASP. The learned potential PET-MAD ranked its faces and endings, and with D3 chose the arrangement, and but for magnetic metals and some other magnets set the film's thinning and inner displacements and each slab's far face, which DFT holds as they are. r²SCAN+rVV10 in our DFT code (PAW, 480 eV, dipole correction) relaxed up to 6 Å on each side of the interface, and the same atoms of each slab alone, for up to three pairs of endings. The values are those of the pair with the highest work of separation less the cost of its two cuts, which is the potential's less what the bare slabs gain in DFT. Band edges are those of the unstrained bulk crystals in HSE06, plus any spin–orbit shift from r²SCAN in VASP, lined up by the atoms' potentials in each slab's middle, and followed to the interface along any field there.", "check_against_measurements": {"summary": "The barriers were compared with published measurements on 249 pairs, whatever face was measured and with a pair's two barriers related by its measured gap, and were 0.45 eV off for electrons and 0.53 for holes (root mean square), with the largest misses on wide gaps. Their differences between two substrates under one metal beat predicting none, though for electrons only narrowly without the gaps of over 5 eV, but those between two metals on one substrate didn't: they were 0.44 eV off against 0.38, though 70% of those measured at 0.2 eV or more had the right sign. The works were compared with those of 62 pairs, mostly from liquid drops on ceramics or glass and then raised by 28% (the median by which the solid metals' calculated surface energies exceed their liquids' measured surface tensions), and were 0.76 J/m² too high on average, most of all on nitrides, SiC and diamond, and their differences were worse than predicting none (1.04 against 0.54 J/m²). The dipole is unchecked. Where two metals' barriers were calculated to differ by 0.65 eV or more, the measured difference was typically a third of that, so a ranking of metals is the calculation's, and may not hold in real contacts. The 25 electron barriers that were calculated at 0.6 eV or less, with 1.5 eV or more for holes, were 0.5 eV too low on average. About a fifth of the library was added after this comparison: most of its magnets, ordered alloys and semimetals, every crystal of over 24 atoms, and those with Pr, Nd or a noble gas. Eleven electron barriers with those metals, seven of them Cr's, were then 0.77 eV off, or 0.43 without Cr on BN, which was 2.2 eV too low. Three more were stopped unfinished.", "properties": {"electron barrier": {"bar": "missed, with an error in a change of substrate of 0.63 eV, against a bar of 0.40 and 1.31 for predicting no change", "least_change_taken_as_resolved": "0.65 eV"}, "hole barrier": {"bar": "missed, with an error in a change of substrate of 0.80 eV, against a bar of 0.40 and 1.71 for predicting no change", "least_change_taken_as_resolved": "0.8 eV"}}, "failed": {"a barrier's change between two metals on one substrate": "an error of 0.44 eV, against a bar of 0.40 and 0.38 for predicting no change", "work of separation": "an error in a change of 1.04 J/m², against a bar of 0.45 and 0.54 for predicting no change"}}, "known_limit": "Against measurements of liquid metals on crystals with a gap, this method's works of separation did worse than predicting no change. They are those of ideal, clean faces, and can be many times the measured ones, above all on diamond, SiC and nitrides. Our DFT code often warns that a k-mesh, which is shifted off Γ, lacks the crystal's symmetry. For 107 bulk crystals with that warning, the HSE06 gaps were within 0.1 eV of VASP's. Its effect on the slabs is untested.", "warnings": ["Nothing tests how far the two crystals would react in time, or whether this interface could be grown. Other faces, endings or oxygen contents can give very different values."], "substrate": {"formula": "ZrO2", "space_group": "Fm-3m", "lattice_lengths_A": [5.081, 5.081, 5.081], "face": "(110)", "cells_in_the_ending": 1, "outer_planes_before_relaxing": "ZrO₂, ZrO₂ at 1.8 Å", "on_the_relaxed_bare_face": "each element's outermost atom lies at a depth of 0.0 Å for O and 0.3 Å for Zr", "hse06_gap_eV": 5.0, "r2scan_rvv10_gap_without_spin_orbit_coupling_eV": 3.89, "spin_orbit_coupling_included": true, "bare_ionisation_energy_eV": 6.53, "bare_electron_affinity_eV": 1.53}, "film": {"formula": "FeNi3", "space_group": "Pm-3m", "lattice_lengths_A": [3.505, 3.505, 3.505], "face": "(110)", "cells_in_the_ending": 1, "outer_planes_before_relaxing": "Ni₂, FeNi at 1.2 Å, Ni₂ at 2.5 Å", "on_the_relaxed_bare_face": "each element's outermost atom lies at a depth of 0.0 Å for Ni and 1.1 Å for Fe", "note": "The lattice lengths are the unstrained crystal's, and the bare levels the strained film's.", "bare_work_function_eV": 4.31}, "fit": "1 cell of FeNi₃(110) on 1 of ZrO₂(110), with [001] along [1-10], in 18.3 Å² and 53 atoms; the film is strained by +2.5% and +2.5% in the plane and −2.8% along its normal", "values": {"electron_barrier_eV": 1.66, "hole_barrier_eV": 3.33, "work_of_separation_J_per_m2": 2.66, "shortest_distance_across_A": 1.92, "interface_dipole_eV": 1.12}, "standard_errors": {"work_of_separation_J_per_m2": 0.04, "electron_barrier_eV": 0.16, "hole_barrier_eV": 0.16, "interface_dipole_eV": 0.05, "shortest_distance_across_A": 0.01}, "definitions": {"electron_barrier_eV": "The substrate's conduction edge less the Fermi level.", "hole_barrier_eV": "The Fermi level less the substrate's valence edge.", "work_of_separation_J_per_m2": "The energy to part the interface into two relaxed slabs, with the film still strained.", "shortest_distance_across_A": "The shortest distance between an atom of the substrate and one of the film.", "interface_dipole_eV": "How far joining raises the film's levels against the substrate's, from where a common vacuum level puts them.", "standard_errors": "Rough allowances for tied endings, a field in a slab, charge in r²SCAN's bands or a semimetal's gap on the k-mesh. They aren't statistical, and leave out the method's own error."}, "search": ["the learned potential PET-MAD, with D3's dispersion, relaxed 32 placings of 2 pairs of endings, and has a work of separation of 2.90 J/m² for this one", "ZrO₂ ends, before relaxing and in one cell of its face, in ZrO₂, ZrO₂ at 1.8 Å", "FeNi₃ ends, before relaxing and in one cell of its face, in Ni₂, FeNi at 1.2 Å, Ni₂ at 2.5 Å", "the potential has no spin, and was given Cr in place of Fe", "in the search, ferromagnetic FeNi₃ kept its bulk's structure throughout"], "other_endings": ["in the same DFT with FeNi₃ ending in FeNi, Ni₂ at 1.2 Å, FeNi at 2.5 Å, which ranks 0.03 J/m² behind: electron barrier 1.34 eV, hole barrier 3.65 eV, dipole +1.22 eV and work of separation 2.58 J/m², with a bare work function of 4.09 eV for FeNi₃ and Fe–O nearest across (its joined cell's furthest atom, of O, moved 0.15 Å)", "another pair of endings ties with the first, in this ranking or in the potential's alone, so its values could have come first"], "bonding": "shortest distance across 1.92 Å (Ni–O, the film's atom first); contacts within 1.17 times their covalent radii and 0.7 Å of both atoms' shortest: Ni–O 11.0 per nm² at 1.92 Å, Fe–Zr 5.5 per nm² at 3.13 Å", "structure": {"cell_A": [[3.593, 0.0, 0.0], [0.0, 5.081, 0.0], [0.0, 0.0, 44.8]], "symbols": "Zr O O Zr O O Zr O O Zr O O Zr O O Zr O O Zr O O Zr O O Zr O O Zr O O Zr O O Fe Ni Ni Ni Fe Ni Ni Ni Fe Ni Ni Ni Fe Ni Ni Ni Fe Ni Ni Ni", "substrate_atoms": 33, "positions_from_the_learned_potential_A": [[0.0, 5.08, 7.31], [1.8, 1.23, 7.05], [1.8, 3.86, 7.05], [1.8, 2.54, 8.7], [0.0, 3.8, 8.88], [0.0, 1.27, 8.88], [3.59, 0.0, 10.75], [1.8, 1.27, 10.68], [1.8, 3.82, 10.68], [1.8, 2.54, 12.47], [0.0, 3.81, 12.47], [0.0, 1.27, 12.47], [0.0, 0.0, 14.26], [1.8, 1.27, 14.26], [1.8, 3.81, 14.26], [1.8, 2.54, 16.06], [0.0, 3.81, 16.06], [0.0, 1.27, 16.06], [0.0, 0.0, 17.85], [1.8, 1.27, 17.85], [1.8, 3.81, 17.85], [1.8, 2.54, 19.65], [0.0, 3.81, 19.65], [0.0, 1.27, 19.65], [3.59, 0.0, 21.39], [1.8, 1.28, 21.45], [1.8, 3.83, 21.45], [1.8, 2.54, 23.26], [0.0, 3.8, 23.23], [0.0, 1.28, 23.23], [0.0, 0.0, 24.92], [1.8, 1.27, 25.03], [1.8, 3.84, 25.03], [0.0, 0.01, 37.75], [0.0, 2.55, 37.75], [1.8, 3.82, 36.55], [1.8, 1.28, 36.55], [0.0, 2.55, 35.34], [0.0, 0.01, 35.34], [1.8, 1.28, 34.14], [1.8, 3.82, 34.14], [0.0, 0.01, 32.93], [0.0, 2.55, 32.93], [1.8, 3.82, 31.73], [1.8, 1.28, 31.73], [0.0, 2.55, 30.53], [0.0, 0.01, 30.53], [1.8, 1.28, 29.32], [1.8, 3.82, 29.32], [0.0, 0.01, 28.12], [0.0, 2.55, 28.12], [1.8, 3.82, 26.91], [1.8, 1.28, 26.91]], "relaxed_positions_A": [[0.0, 5.08, 7.31], [1.8, 1.23, 7.05], [1.8, 3.86, 7.05], [1.8, 2.54, 8.7], [0.0, 3.8, 8.88], [0.0, 1.27, 8.88], [3.59, 0.0, 10.75], [1.8, 1.27, 10.68], [1.8, 3.82, 10.68], [1.8, 2.54, 12.47], [0.0, 3.81, 12.47], [0.0, 1.27, 12.47], [0.0, 0.0, 14.26], [1.8, 1.27, 14.26], [1.8, 3.81, 14.26], [1.8, 2.54, 16.06], [0.0, 3.81, 16.06], [0.0, 1.27, 16.06], [0.0, 0.0, 17.85], [1.8, 1.27, 17.85], [1.8, 3.81, 17.85], [1.8, 2.54, 19.65], [0.0, 3.81, 19.65], [0.0, 1.27, 19.65], [3.59, 0.0, 21.41], [1.8, 1.29, 21.44], [1.8, 3.83, 21.44], [1.8, 2.54, 23.3], [0.0, 3.8, 23.23], [0.0, 1.27, 23.23], [0.0, 0.0, 24.92], [1.8, 1.27, 25.03], [1.8, 3.83, 25.02], [0.0, 0.01, 37.8], [0.0, 2.55, 37.8], [1.8, 3.82, 36.59], [1.8, 1.28, 36.59], [0.0, 2.55, 35.39], [0.0, 0.01, 35.39], [1.8, 1.28, 34.19], [1.8, 3.82, 34.19], [0.0, 0.01, 32.98], [0.0, 2.55, 32.98], [1.8, 3.82, 31.76], [1.8, 1.28, 31.76], [0.0, 2.55, 30.52], [0.0, 0.01, 30.54], [1.8, 1.27, 29.32], [1.8, 3.83, 29.32], [0.0, 0.01, 28.05], [0.0, 2.55, 28.12], [1.8, 3.8, 26.95], [1.8, 1.3, 26.95]], "largest_force_eV_per_A": 0.013}, "run_times": ["structure search with the learned potential PET-MAD and D3 (53 atoms): 208 s on 16 vCPUs (AMD EPYC).", "r²SCAN+rVV10 potentials and edges of a bulk crystal in our DFT code (3 atoms): 3 s on 16 vCPUs (AMD EPYC).", "HSE06 band edges of a bulk crystal in our DFT code (3 atoms): 7 s on 16 vCPUs (Intel Xeon).", "r²SCAN+rVV10 relaxation of a slab in our DFT code, 5 runs (20 to 53 atoms): 30 to 540 s each on 16 vCPUs (AMD EPYC, Intel Xeon).", "r²SCAN+rVV10 single point of a slab in our DFT code, 5 runs (20 to 53 atoms): 35 to 230 s each on 16 vCPUs (AMD EPYC)."]}